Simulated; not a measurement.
{"formula": "Sr2PdTiO6", "space_group": "P2_1/c", "property": "effective masses", "method": {"name": "r²SCAN without spin–orbit coupling or phonons, as the bare bands' conductivity masses, averaged over each edge's carriers at 300 K", "program": "The DFT code and BoltzTraP2 26.3.1"}, "notes": ["A carrier's mass is the harmonic mean over directions.", "The distance to the next band is the least at one k-point, among the states within 0.1 eV of the edge.", "Coordinates of k are in the reciprocal axes of the conventional cell.", "The remaining notes are on the crystal's structure and ground state.", "In our tests on compounds of Rh, Ir, Pd, Pt or Au with oxygen or a halogen, the gap in r²SCAN was typically 30 to 50% narrower than HSE06's, which may itself be too wide."], "caution": "Some of these results are doubtful; see the notes after them.", "structure": {"cell": {"a": 5.558, "b": 5.52, "c": 9.586, "beta": 125.44}, "sites": [["Sr", "4e", 0.248, 0.0088, 0.7497], ["Pd", "2a", 0, 0, 0], ["Ti", "2d", 0.5, 0, 0.5], ["O", "4e", 0.2159, 0.2329, 0.4773], ["O", "4e", 0.2442, 0.7381, 0.477], ["O", "4e", 0.2969, 0.0015, 0.2529]], "relaxed_in": "r²SCAN", "starting_structure": "a guess, made by putting other elements into another crystal's structure, and relaxing or resizing it with learned potentials"}, "values": {"electron_mass_mₑ": 0.42, "electron_masses_by_direction_mₑ": {"normal to the ab plane": 0.31, "along a": 0.51, "along b": 0.52}, "electron_density_of_states_mass_mₑ": 2.7, "effective_density_of_conduction_states_at_300_K_per_cm3": 1.1e+20, "conduction_bottom_at": "Γ", "distance_to_the_next_conduction_band_eV": 0.0, "hole_mass_mₑ": 3.7, "hole_masses_by_direction_mₑ": {"along b": 3.4, "at 4° from a": 3.4, "at 4° from the normal to the ab plane": 4.6}, "hole_density_of_states_mass_mₑ": 11, "effective_density_of_valence_states_at_300_K_per_cm3": 9e+20, "valence_top_at": "zone-boundary point k = (0.5, 0.5, −0.5)", "distance_to_the_next_valence_band_eV": 0.0}, "ground_state": {"method": "r²SCAN", "program": "dft", "energy_above_hull_meV_per_atom": 4, "magnetic_order": "none"}, "notes_on_the_results": {"notes": ["Two bands meet at the valence top, to within 5 meV.", "The gap of these bands, 1.11 eV, is well under HSE06's with spin–orbit coupling, 2.32, so their edges may be other states than the real ones, or have other shapes."], "on_the_method": {"known_error": "We have no test on bands as narrow as its holes', whose masses depend strongly on the functional, and whose real carriers often hop as small polarons."}}, "run_times": {"this_property": ["r²SCAN single point with band energies, 6 runs (20 atoms, 36 k-points): from 10 s (bands at 67 k-points) to 33 s (bands at 320 k-points) on 16 vCPUs (AMD EPYC), summing to 2.0 min.", "r²SCAN single point with band energies (20 atoms, 36 k-points, bands at 1 k-point): 13 s on 4 vCPUs (Intel Xeon).", "BoltzTraP2, band interpolation and Boltzmann transport (20 atoms, 9 bands, 746 irreducible k-points): 26 s on 4 vCPUs (AMD EPYC).", "Together these used 35 vCPU-minutes."]}}